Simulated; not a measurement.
{"series": "Cu clusters on monolayer MoSe₂", "what_changes": "the number of atoms", "about": "These values are gathered from the members' own records, and the series may have further members that aren't given here. A pair of members is compared in the methods that have both. The methods disagree on it if two put it in opposite orders, each by more than any stated margin, and it's otherwise too close to tell if one is within that margin. Signs are counted likewise. A percentage is null where the mean size is within the margin. Agreement between methods doesn't show that they're right.", "quantities": [{"quantity": "heaped less flat, for the whole cluster (positive if flat is lower), in eV", "methods_and_checks": ["Slab DFT in our DFT code, on the lowest flat and heaped clusters that a search with learned potentials and DFT found. Each semilocal method relaxed those, and any hybrid's or VASP's values are single points. A positive binding is a gain. One that breaks or much stretches a bond of the slab counts as reacted, and is used only where no other was found, or where most clusters react. A cluster is heaped if an atom sits on top of others, or stands over 1.2 Å above one and clearly further from the slab, so an upright one counts. Any other is called flat, and can be tilted, puckered or even three-dimensional. Either may be a saddle. This method missed our own marks against measurements. In r²SCAN+rVV10, dimers' binding on metals had a median error of 47% (0.09 eV; always guessing the measured median gives 34%), too strong in 6 of 14, with the right sign in 10 of 11 changes over 0.1 eV. Lone atoms' binding, nearly all on metals, had a median error of 26% (0.53 eV; always guessing the measured median gives 15%), too strong in 21 of 26, with the right sign in 48 of 62 changes over 0.1 eV. Whether the flat cluster of six is the lower gave the observed wetting in 50 of 59 pairs, and wrongly said 'wets' in 9 and 'does not wet' in 0, while guessing that metals alone are wetted gets 50. No nitride, silica or passivated face was among these. The search can miss a form's lowest cluster, and the slab, its mesh or a sheet's cell can be too small. A search of twice the effort from another seed, on 25 random pairs whose surface mostly stays intact, ended over 0.1 eV lower for 8 of 129 structures and as much higher for 1 (by at most 1.2 eV, or 11% of that one's binding against free atoms). It found 6 forms that the first hadn't, and missed 3. With a denser mesh (and a metal one layer thicker) or a wider sheet, the binding per atom of 12 clusters of four against free atoms moved by at most 0.09 eV (2%). Heaped less flat moved by at most 0.11 eV (10% of its mean size), but for one case whose new search missed the lowest heap, by 2.0 eV."], "members": [{"member": "2 atoms", "r²SCAN+rVV10": 0.01, "PBEsol": 0.03, "rev-vdW-DF2": -0.1, "HSE06+D3(BJ)": 0.03}, {"member": "3 atoms", "r²SCAN+rVV10": -0.29, "PBEsol": -0.39, "rev-vdW-DF2": -0.26}, {"member": "4 atoms", "r²SCAN+rVV10": 0.08, "PBEsol": 0.04, "rev-vdW-DF2": 0.01, "HSE06+D3(BJ)": 0.06}, {"member": "5 atoms", "r²SCAN+rVV10": 0.01, "PBEsol": 0.06, "rev-vdW-DF2": 0.06}, {"member": "6 atoms", "r²SCAN+rVV10": -0.23, "PBEsol": -0.27, "rev-vdW-DF2": -0.15, "HSE06+D3(BJ)": -0.17}], "agreement": {"margin": 0.05, "all methods": {"on_each_member's_sign": {"agree": 2, "disagree": 0, "too_close_to_tell": 3}, "on_each_pair's_order": {"agree": 6, "disagree": 0, "too_close_to_tell": 4}}, "PBEsol against r²SCAN+rVV10": {"on_each_member's_sign": {"agree": 2, "disagree": 0, "too_close_to_tell": 3}, "on_each_pair's_order": {"agree": 7, "disagree": 0, "too_close_to_tell": 3}, "mean_difference": -0.022, "mean_absolute_difference_as_percent_of_the_mean_size": 40.3, "mean_absolute_difference_in_changes_between_members_as_percent_of_their_mean_size": 36.7}, "rev-vdW-DF2 against r²SCAN+rVV10": {"on_each_member's_sign": {"agree": 2, "disagree": 0, "too_close_to_tell": 3}, "on_each_pair's_order": {"agree": 7, "disagree": 0, "too_close_to_tell": 3}, "mean_difference": -0.004, "mean_absolute_difference_as_percent_of_the_mean_size": 54.8, "mean_absolute_difference_in_changes_between_members_as_percent_of_their_mean_size": 51.0}, "HSE06+D3(BJ) against r²SCAN+rVV10": {"on_each_member's_sign": {"agree": 2, "disagree": 0, "too_close_to_tell": 1}, "on_each_pair's_order": {"agree": 2, "disagree": 0, "too_close_to_tell": 1}, "mean_difference": 0.02, "mean_absolute_difference_as_percent_of_the_mean_size": 31.2, "mean_absolute_difference_in_changes_between_members_as_percent_of_their_mean_size": 25.8}}}, {"quantity": "binding of the last atom, against a lone adatom, in eV", "methods_and_checks": ["Slab DFT in our DFT code, on the lowest flat and heaped clusters that a search with learned potentials and DFT found. Each semilocal method relaxed those, and any hybrid's or VASP's values are single points. A positive binding is a gain. One that breaks or much stretches a bond of the slab counts as reacted, and is used only where no other was found, or where most clusters react. A cluster is heaped if an atom sits on top of others, or stands over 1.2 Å above one and clearly further from the slab, so an upright one counts. Any other is called flat, and can be tilted, puckered or even three-dimensional. Either may be a saddle. This method missed our own marks against measurements. In r²SCAN+rVV10, dimers' binding on metals had a median error of 47% (0.09 eV; always guessing the measured median gives 34%), too strong in 6 of 14, with the right sign in 10 of 11 changes over 0.1 eV. Lone atoms' binding, nearly all on metals, had a median error of 26% (0.53 eV; always guessing the measured median gives 15%), too strong in 21 of 26, with the right sign in 48 of 62 changes over 0.1 eV. Whether the flat cluster of six is the lower gave the observed wetting in 50 of 59 pairs, and wrongly said 'wets' in 9 and 'does not wet' in 0, while guessing that metals alone are wetted gets 50. No nitride, silica or passivated face was among these. The search can miss a form's lowest cluster, and the slab, its mesh or a sheet's cell can be too small. A search of twice the effort from another seed, on 25 random pairs whose surface mostly stays intact, ended over 0.1 eV lower for 8 of 129 structures and as much higher for 1 (by at most 1.2 eV, or 11% of that one's binding against free atoms). It found 6 forms that the first hadn't, and missed 3. With a denser mesh (and a metal one layer thicker) or a wider sheet, the binding per atom of 12 clusters of four against free atoms moved by at most 0.09 eV (2%). Heaped less flat moved by at most 0.11 eV (10% of its mean size), but for one case whose new search missed the lowest heap, by 2.0 eV."], "members": [{"member": "2 atoms", "r²SCAN+rVV10": 0.64, "PBEsol": 0.73, "rev-vdW-DF2": 0.93, "HSE06+D3(BJ)": 0.57}, {"member": "3 atoms", "r²SCAN+rVV10": 1.02, "PBEsol": 0.96, "rev-vdW-DF2": 0.96}, {"member": "4 atoms", "r²SCAN+rVV10": 1.15, "PBEsol": 1.08, "rev-vdW-DF2": 1.21}, {"member": "5 atoms", "r²SCAN+rVV10": 1.3, "PBEsol": 1.32, "rev-vdW-DF2": 1.32}, {"member": "6 atoms", "r²SCAN+rVV10": 1.89, "PBEsol": 1.96, "rev-vdW-DF2": 1.82}], "agreement": {"margin": 0.05, "all methods": {"on_each_member's_sign": {"agree": 5, "disagree": 0}, "on_each_pair's_order": {"agree": 9, "disagree": 0, "too_close_to_tell": 1}}, "PBEsol against r²SCAN+rVV10": {"on_each_member's_sign": {"agree": 5, "disagree": 0}, "on_each_pair's_order": {"agree": 10, "disagree": 0}, "mean_difference": 0.01, "mean_absolute_difference_as_percent_of_the_mean_size": 5.2, "mean_absolute_difference_in_changes_between_members_as_percent_of_their_mean_size": 16.2}, "rev-vdW-DF2 against r²SCAN+rVV10": {"on_each_member's_sign": {"agree": 5, "disagree": 0}, "on_each_pair's_order": {"agree": 9, "disagree": 0, "too_close_to_tell": 1}, "mean_difference": 0.048, "mean_absolute_difference_as_percent_of_the_mean_size": 8.3, "mean_absolute_difference_in_changes_between_members_as_percent_of_their_mean_size": 30.2}}}, {"quantity": "energy per atom over the bulk metal, in eV", "methods_and_checks": ["Slab DFT in our DFT code, on the lowest flat and heaped clusters that a search with learned potentials and DFT found. Each semilocal method relaxed those, and any hybrid's or VASP's values are single points. A positive binding is a gain. One that breaks or much stretches a bond of the slab counts as reacted, and is used only where no other was found, or where most clusters react. A cluster is heaped if an atom sits on top of others, or stands over 1.2 Å above one and clearly further from the slab, so an upright one counts. Any other is called flat, and can be tilted, puckered or even three-dimensional. Either may be a saddle. This method missed our own marks against measurements. In r²SCAN+rVV10, dimers' binding on metals had a median error of 47% (0.09 eV; always guessing the measured median gives 34%), too strong in 6 of 14, with the right sign in 10 of 11 changes over 0.1 eV. Lone atoms' binding, nearly all on metals, had a median error of 26% (0.53 eV; always guessing the measured median gives 15%), too strong in 21 of 26, with the right sign in 48 of 62 changes over 0.1 eV. Whether the flat cluster of six is the lower gave the observed wetting in 50 of 59 pairs, and wrongly said 'wets' in 9 and 'does not wet' in 0, while guessing that metals alone are wetted gets 50. No nitride, silica or passivated face was among these. The search can miss a form's lowest cluster, and the slab, its mesh or a sheet's cell can be too small. A search of twice the effort from another seed, on 25 random pairs whose surface mostly stays intact, ended over 0.1 eV lower for 8 of 129 structures and as much higher for 1 (by at most 1.2 eV, or 11% of that one's binding against free atoms). It found 6 forms that the first hadn't, and missed 3. With a denser mesh (and a metal one layer thicker) or a wider sheet, the binding per atom of 12 clusters of four against free atoms moved by at most 0.09 eV (2%). Heaped less flat moved by at most 0.11 eV (10% of its mean size), but for one case whose new search missed the lowest heap, by 2.0 eV."], "members": [{"member": "2 atoms", "r²SCAN+rVV10": 2.2, "PBEsol": 2.08, "rev-vdW-DF2": 1.88}, {"member": "3 atoms", "r²SCAN+rVV10": 1.96, "PBEsol": 1.88, "rev-vdW-DF2": 1.72}, {"member": "4 atoms", "r²SCAN+rVV10": 1.82, "PBEsol": 1.76, "rev-vdW-DF2": 1.57}, {"member": "5 atoms", "r²SCAN+rVV10": 1.7, "PBEsol": 1.63, "rev-vdW-DF2": 1.47}, {"member": "6 atoms", "r²SCAN+rVV10": 1.52, "PBEsol": 1.44, "rev-vdW-DF2": 1.31}], "agreement": {"margin": 0.04, "all methods": {"on_each_member's_sign": {"agree": 5, "disagree": 0}, "on_each_pair's_order": {"agree": 10, "disagree": 0}}, "PBEsol against r²SCAN+rVV10": {"on_each_member's_sign": {"agree": 5, "disagree": 0}, "on_each_pair's_order": {"agree": 10, "disagree": 0}, "mean_difference": -0.082, "mean_absolute_difference_as_percent_of_the_mean_size": 4.5, "mean_absolute_difference_in_changes_between_members_as_percent_of_their_mean_size": 8.0}, "rev-vdW-DF2 against r²SCAN+rVV10": {"on_each_member's_sign": {"agree": 5, "disagree": 0}, "on_each_pair's_order": {"agree": 10, "disagree": 0}, "mean_difference": -0.25, "mean_absolute_difference_as_percent_of_the_mean_size": 13.6, "mean_absolute_difference_in_changes_between_members_as_percent_of_their_mean_size": 14.8}}}]}